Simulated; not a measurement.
{"formula": "Ni2MnAl", "space_group": "I4/mmm", "property": "magnetic ground state among collinear orders", "method": {"name": "r²SCAN", "program": "dft", "known_error": "On metals of V to Ni other than oxides and halides in our tests, it told rightly whether a magnet has a net moment or is an antiferromagnet in 82 of 96, made strong magnets' net moments 14% too large on average, and gave moments to 13 of 22 that have no magnetic order. Its competing phases and elements may have used any of our builds. Put on one zero, their energies agreed within 0.13 meV per atom in nine of ten, but about one magnetic run in fifty ended in another state."}, "notes": ["The moments are spins alone, and a site's is that within a sphere whose radius is about 0.4 of its atom's shortest bond.", "Moments that are too large can reverse the polarisation's sign, as they do in iron.", "In our tests r²SCAN made most magnetic metals' net moments too large, a few by over half. A weak moment can be several times too large, and even a large one may not be real."], "caution": "Some of these results are doubtful; see the notes after them.", "values": {"magnetic_order": "ferromagnetic", "kind_of_order_is_decided_in_this_method": true, "net_moment_μB_per_formula_unit": 4.83, "magnetisation_T": 1.17, "site_moments_μB": {"Ni": 0.64, "Mn": 3.62, "Al": -0.04}, "spin_polarisation_at_fermi_level_percent": -21, "list_of_orders": [{"order": "parallel spins", "energy_meV_per_magnetic_atom": 0}, {"order": "spins opposed in none of the Mn–Mn pairs at 3.96 Å, half at 4.15 Å and all at 6.13 Å", "energy_meV_per_magnetic_atom": 38}, {"order": "spins opposed in half of the Mn–Mn pairs at 3.96 Å, 1/4 at 4.15 Å and none at 6.13 Å", "energy_meV_per_magnetic_atom": 51}, {"order": "spins opposed in half of the Mn–Mn pairs at 3.96 Å, half at 4.15 Å and all at 6.13 Å", "energy_meV_per_magnetic_atom": 61}, {"order": "spins opposed in all of the Mn–Mn pairs at 3.96 Å, half at 4.15 Å and all at 6.13 Å", "energy_meV_per_magnetic_atom": 77}]}, "structure": {"cell": {"a": 3.958, "c": 6.121}, "sites": [["Ni", "4d", 0, 0.5, 0.25], ["Mn", "2a", 0, 0, 0], ["Al", "2b", 0, 0, 0.5]], "relaxed_in": "r²SCAN", "starting_structure": "a guess, made by putting other elements into another crystal's structure, and relaxing or resizing it with learned potentials"}, "ground_state": {"method": "r²SCAN", "program": "dft", "energy_above_hull_meV_per_atom": 0}, "notes_on_the_results": {"notes": ["By their coarse meshes of k-points, the list's energies can be several meV off.", "The polarisation is averaged over about 0.1 eV, and is negative since it favours the minority spin.", "This is the lowest state found from nine collinear starts. The list's distances and energies, per Ni or Mn atom, are from rougher runs with fewer k-points, on the structure relaxed from parallel spins. With the two compared states relaxed and with the full k-points, the best other state of short period (spins opposed in half of the pairs at 3.96 Å, half at 4.15 Å and all at 6.13 Å) lies 53 meV per Ni or Mn atom higher. An order that turns over less often, as with two layers up and two down, or unevenly, as with one spin in four, lies closer to parallel spins, at +38 meV per Ni or Mn atom in the rougher runs, but isn't counted as the best other state. The list leaves out further states, from +72 up."]}}